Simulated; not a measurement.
{"formula": "Y5Rh19P12", "space_group": "P-62m", "property": "orbital make-up of the electronic states", "method": {"name": "r²SCAN, with Löwdin's projections of the states", "program": "our DFT code", "known_error": "In our tests on 61 crystals, our DFT code and VASP agreed within 0.05 eV on a centre and 1 point on a share nine times in ten, but another choice of orbitals often changes a share by 10 to 60% of itself, and typically moves a centre by 0.1 eV, or by 0.3 for an early metal's d and 0.7 for a metal's p."}, "notes": ["Our DFT code projects the states on free atoms' orbitals, made orthogonal by Löwdin's method, and our own script averages over energy, so counts and shares are approximate.", "A shell's centre is the mean energy of the middle 80% of its filled states, over all its element's atoms, and its marks are the means around their 10% and 90% points. Its count includes its share of the bonds, so a formally empty shell has one too.", "Energies are from the Fermi level, and states are counted down to −12 eV, or −17 for Y 4d and P 3p. A shell may have gaps between its marks, so its centre is a mean and needn't be a level. Weight in a distant band can pull a mark far out, and the centre too.", "Densities of states are of both spins, and are converged to about 5%, except beside narrow peaks and in dips. Those at the Fermi level are averaged over about 0.1 eV, so beside a steep edge they take in its tail.", "The rest of the states lies in shells that aren't named, such as most elements' outer s, or in no orbital, as between the atoms. Most metals' empty p shells aren't projected on, so their neighbours' counts and shares take in part of that weight.", "The d shell of Y is wide enough to take in part of the neighbours' states, so its weight in the filled states and at the Fermi level can be too high."], "values": {"filled_shells": {"Y 4d": {"electrons_per_atom": 2.2, "centre_eV": -3.41, "lower_mark_eV": null, "upper_mark_eV": -0.5}, "Rh 4d": {"electrons_per_atom": 8.2, "centre_eV": -3.43, "lower_mark_eV": -6.2, "upper_mark_eV": -1.4}, "P 3p": {"electrons_per_atom": 3.5, "centre_eV": -5.49, "lower_mark_eV": -7.2, "upper_mark_eV": -1.8}}, "states_at_the_fermi_level_per_eV_per_atom": 0.74, "mean_states_per_eV_per_atom_in_ranges_from_the_fermi_level": {"−1.5 to 0 eV": 0.41, "−0.3 to 0 eV": 0.61, "0 to 0.3 eV": 0.75, "0 to 1.5 eV": 0.5}, "shares_at_the_fermi_level_percent": {"Rh 4d": 66, "P 3p": 15, "Y 4d": 12, "the rest": 7}, "states_at_the_fermi_level_per_eV_per_atom_of_its_element": {"Y 4d": 0.66, "Rh 4d": 0.92, "P 3p": 0.33}}, "structure": {"cell": {"a": 12.61, "c": 3.898}, "sites": [["Y", "2c", "1/3", "2/3", 0], ["Y", "3g", 0.1864, 0, 0.5], ["Rh", "1a", 0, 0, 0], ["Rh", "3f", 0.544, 0, 0], ["Rh", "3g", 0.7168, 0, 0.5], ["Rh", "6j", 0.1802, 0.8045, 0], ["Rh", "6k", 0.132, 0.4901, 0.5], ["P", "3f", 0.3636, 0, 0], ["P", "3f", 0.8204, 0, 0], ["P", "6k", 0.1673, 0.6852, 0.5]], "relaxed_in": "r²SCAN", "starting_structure": "a guess, made by putting other elements into another crystal's structure, and relaxing or resizing it with learned potentials"}, "ground_state": {"method": "r²SCAN", "program": "our DFT code", "energy_above_hull_meV_per_atom": 7, "magnetic_order": "none"}, "notes_on_the_results": {"notes": ["Part of Y 4d lies far down, among the s bands, which pull its lower mark down to −9.3 eV, so that isn't given as a value.", "Within 1.5 eV of the Fermi level the density of states, per eV and atom and averaged over about 0.1 eV, is highest (0.83) at +0.10 eV. It stays above half of that from −0.28 to +0.33 eV. Within 1.5 eV of the Fermi level it is lowest (0.27) at −0.60 eV."]}, "run_times": {"this_property": ["Our DFT code, r²SCAN single point with density of states (36 atoms, 144 k-points, 612-point k-mesh for the density of states): 5.0 min on 16 vCPUs (Intel Xeon)."]}}